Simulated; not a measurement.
{"series": "Thermal ALD on Cu(111) from Cu(P(CH3)3)(acac)", "what_changes": "the co-reactant", "about": "These values are gathered from the members' own records, and the series may have further members that aren't given here. A pair of members is compared in the methods that have both. The methods disagree on it if two put it in opposite orders, each by more than any stated margin, and it's otherwise too close to tell if one is within that margin. Signs are counted likewise. A percentage is null where the mean size is within the margin. Agreement between methods doesn't show that they're right.", "quantities": [{"quantity": "the lowest temperature at which the film grows, limited or not, in K", "methods_and_checks": ["Our own mean-field simulations of thermal ALD on one face of the film, every 25 °C from 50 to 650 °C, with rate constants from plane-wave DFT: rev-vdW-DF2's structures and vibrations, and each functional's single points. Doses are 10 Pa of the precursor for 2 s and 100 Pa of each co-reactant for 10 s. optB88-vdW is close kin to rev-vdW-DF2, and RPBE has no dispersion, which can give a molecule a false barrier to landing. The model has only the film's own surface and buries free carbon only where a quantity says so, so it can miss the decomposition that ends a real window. It assumes that by-products never return, so that an uphill cycle can run, that a dose of Si or B limits itself, and that just one layer of a compound film can react in a cycle, and mixes freely. It also assumes that H and a co-reactant's own species don't crowd the precursor's, though in DFT's layers they do. Many windows rest on that, so a note gives rev-vdW-DF2's value with shared crowding where it differs. Each cycle has its own list of steps, whose choice can change a carbon-bearing precursor's growth hundreds of times, and decide whether there is any. A full layer can jam, since a step's products need their whole size in it, which can give a false lack of growth. Growth can be very sensitive to those sizes: making one residue 7% smaller cut one cycle's a hundredfold, and giving fragments that differ only in H their own sizes, in place of one, moved some onsets by over 200 K, in several functionals alike. Growth counts as the film's where it's near its composition, the precursor doesn't go on depositing with its residues, and no one foreign solid stays favoured, with over one atom a nm² of its foreign elements on the face, through all the doses (in unlimited growth, the precursor's) of the last cycle, or of most of the last ones where they swing. One usually is after some dose, so a real film may be impure. Growth doesn't count as self-limited where a longer dose of the precursor, or of a co-reactant with Al or Zn, was found to raise the deposit steeply, to several layers. All four functionals put every checked deposition from a halide, a carbonyl or RuO4 too far uphill, by about half of its enthalpy's mean size, so a lack of growth, or etching, may be false even where they agree. This model missed our pass mark against published processes (70% of each outcome right, and temperatures within 50 K, better than guessing their median and 75% in order). So did an earlier version, whose cases guided its changes. It ran at its own doses, on flat faces, and is fitted to no case, but wasn't built blind to any. Growth counted, self-limited or not, at any temperature that the paper tried, unless one foreign solid stayed favoured. The figures are rev-vdW-DF2's. Its new cases are too few for a pass. Of 6 processes that grew the metal, it grew it in 3, but all of those are just old cases with one more dose. In 6 that grew an oxide or a nitride, it grew no metal, but nothing else either. For 7 precursors, its temperatures of decomposition were a mean 219 K from the published ones (42% of the absolute temperature; +162 K with its sign), or 120 K (23%; +40 K) if their carbon can become graphite, against 85 K for guessing their median. Many of the published ones are only upper bounds, and one is disputed. On the old cases, which are no test of the changes, it grew the metal in 19 of the 24 that did (RPBE in 4, and rev-vdW-DF2 in 2 if every adsorbate crowds every other), and wrongly in 3 of the 11 that didn't. It was off by 78 K (16%; +58 K) in 18 lowest reported temperatures of growth, against 47 K for guessing, and by 267 K (50%; +255 K) in 8 of decomposition, or 126 K (24%; +37 K) with graphite, against 86 K. Temperatures outside 50 to 650 °C count as those ends, and without graphite 9 of the 15 precursors didn't decompose below 650 °C. Most of the processes that grew the metal burn the ligands of Ru, Rh or Ir, and none confirms the model's growth from a chloride, or of a silicide or an aluminide. The model also missed our pass mark on published processes for Co, Cu, Ni, Pt, W and four nitrides, with no silicide or aluminide among them. They were listed beforehand, but the model was then changed after runs on closely related cycles, and a few weren't calculated. In rev-vdW-DF2 it grew the metal in 13 of 15 that did (7 if every adsorbate crowds every other, and 4 in RPBE), though two of those were only a Cu precursor's own decomposition. The count stayed at 13 until more of nitrogen's steps were added, which made it 14, but that came after these results had been seen, so the gain is no test. It grew the metal in just 2 of 12 more that had been set aside as poorer tests. It grew a conducting nitride in 2 of 10 that did, and only from 450 °C. Of 28 that gave an oxide, another nitride or nothing, it wrongly grew the conductor in 11 (4 with that crowding), and nothing in 14. With O₂ or O₃ as the only co-reactant, all 12 processes of Co, Cu, Ni and W really gave oxides, but it gave the metal in 7. It was off by a mean 122 K (23% of the absolute temperature; +89 K with its sign) in 11 lowest reported temperatures of growth, most of all on the nitrides, against 79 K for guessing their median. In 11 temperatures of decomposition, many only bounds and none on Cu or Ni, it was off by 264 K (51%; +264 K), or 135 K (26%; +84 K) with graphite, against 66 K. Those figures count as 650 °C the 2 that didn't grow below that, and the 7 that didn't decompose (1 with graphite)."], "members": [{"member": "(CH3)2NNH2", "note": "None up to 923 K in RPBE. With shared crowding, 323 K. The cycles already deposit from 323 K in rev-vdW-DF2 (solid Cu3N), 323 K in r²SCAN+rVV10 (solid Cu3N) and 323 K in optB88-vdW (solid Cu3N), and only the favouring of that solid keeps this from counting. How much of it would form wasn't calculated. The precursor's carbon has no sink in the model's main runs, so any that stays shuts the face, and limits the growth by assumption. A lack of deposition by the precursor alone, or a window's upper end, is therefore no sign that it's stable. In the other limit, if its carbon can also become graphite with no barrier, which may be too easy, the precursor alone first goes on depositing at 50 °C in rev-vdW-DF2. Only bare C atoms and chains become graphite, so any other fragments can jam the face, and delay that by over 100 K. Growth counts as self-limited at 275 and 450 to 625 °C in rev-vdW-DF2; 200, 325 and 375 to 650 °C in r²SCAN+rVV10; 250 and 500 to 600 °C in optB88-vdW, though it's unlimited at a lower temperature. Only thresholds tell the two apart, so it may still rise in step with the dose. At 325 °C in r²SCAN+rVV10 the cycles don't settle, but swing, and their mean is given. Such swings need the model's uniform layer, and may not be real. Near or below the simulated amounts of NH* and N*, DFT's layers rebuild the face or react, so their saturation is unsure, and a real face may go on reacting.", "rev-vdW-DF2": 573.0, "r²SCAN+rVV10": 898.0, "optB88-vdW": 523.0}, {"member": "(CH3)3CNH2", "note": "None up to 923 K in RPBE. Perhaps lower in rev-vdW-DF2, r²SCAN+rVV10 and optB88-vdW. The precursor's carbon has no sink in the model's main runs, so any that stays shuts the face, and limits the growth by assumption. A lack of deposition by the precursor alone, or a window's upper end, is therefore no sign that it's stable. In the other limit, if its carbon can also become graphite with no barrier, which may be too easy, the precursor alone first goes on depositing at 50 °C in rev-vdW-DF2. Only bare C atoms and chains become graphite, so any other fragments can jam the face, and delay that by over 100 K. Growth counts as self-limited at 200 °C in r²SCAN+rVV10; 175 °C in optB88-vdW, though it's unlimited at a lower temperature. Only thresholds tell the two apart, so it may still rise in step with the dose. ", "rev-vdW-DF2": 323.0, "r²SCAN+rVV10": 323.0, "optB88-vdW": 323.0}, {"member": "Al(CH3)3", "note": "None up to 923 K in RPBE. Perhaps lower in rev-vdW-DF2, r²SCAN+rVV10 and optB88-vdW. The precursor's carbon has no sink in the model's main runs, so any that stays shuts the face, and limits the growth by assumption. A lack of deposition by the precursor alone, or a window's upper end, is therefore no sign that it's stable. In the other limit, if its carbon can also become graphite with no barrier, which may be too easy, the precursor alone first goes on depositing at 50 °C in rev-vdW-DF2. Only bare C atoms and chains become graphite, so any other fragments can jam the face, and delay that by over 100 K. Growth counts as self-limited at 175 to 350 °C in rev-vdW-DF2; 250 °C in r²SCAN+rVV10; 175 to 350 °C in optB88-vdW, though it's unlimited at a lower temperature. Only thresholds tell the two apart, so it may still rise in step with the dose. At 250 to 275 and 350 °C in rev-vdW-DF2 the cycles don't settle, but swing, and their mean is given. Such swings need the model's uniform layer, and may not be real.", "rev-vdW-DF2": 323.0, "r²SCAN+rVV10": 323.0, "optB88-vdW": 323.0}, {"member": "AlH3(N(CH3)3)", "note": "None up to 923 K in rev-vdW-DF2, r²SCAN+rVV10, optB88-vdW and RPBE. The precursor's carbon has no sink in the model's main runs, so any that stays shuts the face, and limits the growth by assumption. A lack of deposition by the precursor alone, or a window's upper end, is therefore no sign that it's stable. In the other limit, if its carbon can also become graphite with no barrier, which may be too easy, the precursor alone first goes on depositing at 50 °C in rev-vdW-DF2. Only bare C atoms and chains become graphite, so any other fragments can jam the face, and delay that by over 100 K."}, {"member": "B2H6", "note": "None up to 923 K in RPBE. Perhaps lower in rev-vdW-DF2, r²SCAN+rVV10 and optB88-vdW. The precursor's carbon has no sink in the model's main runs, so any that stays shuts the face, and limits the growth by assumption. A lack of deposition by the precursor alone, or a window's upper end, is therefore no sign that it's stable. In the other limit, if its carbon can also become graphite with no barrier, which may be too easy, the precursor alone first goes on depositing at 50 °C in rev-vdW-DF2. Only bare C atoms and chains become graphite, so any other fragments can jam the face, and delay that by over 100 K. Growth counts as self-limited at 200 °C in r²SCAN+rVV10; 175 to 200 °C in optB88-vdW, though it's unlimited at a lower temperature. Only thresholds tell the two apart, so it may still rise in step with the dose. ", "rev-vdW-DF2": 323.0, "r²SCAN+rVV10": 323.0, "optB88-vdW": 323.0}, {"member": "CH3CH(CH3)OH", "note": "None up to 923 K in RPBE. Perhaps lower in rev-vdW-DF2, r²SCAN+rVV10 and optB88-vdW. The precursor's carbon has no sink in the model's main runs, so any that stays shuts the face, and limits the growth by assumption. A lack of deposition by the precursor alone, or a window's upper end, is therefore no sign that it's stable. In the other limit, if its carbon can also become graphite with no barrier, which may be too easy, the precursor alone first goes on depositing at 50 °C in rev-vdW-DF2. Only bare C atoms and chains become graphite, so any other fragments can jam the face, and delay that by over 100 K. Growth counts as self-limited at 175 to 200 and 575 to 625 °C in rev-vdW-DF2; 575 °C in r²SCAN+rVV10; 225 to 275, 450, 575 and 625 to 650 °C in optB88-vdW, though it's unlimited at a lower temperature. Only thresholds tell the two apart, so it may still rise in step with the dose. ", "rev-vdW-DF2": 323.0, "r²SCAN+rVV10": 323.0, "optB88-vdW": 323.0}, {"member": "CH3CH2I and then H2", "note": "None up to 923 K in RPBE. Perhaps lower in rev-vdW-DF2. With shared crowding, 673 K. The cycles already deposit from 323 K in r²SCAN+rVV10 (solid CuI) and 323 K in optB88-vdW (solid CuI), and only the favouring of that solid keeps this from counting. How much of it would form wasn't calculated. The precursor's carbon has no sink in the model's main runs, so any that stays shuts the face, and limits the growth by assumption. A lack of deposition by the precursor alone, or a window's upper end, is therefore no sign that it's stable. In the other limit, if its carbon can also become graphite with no barrier, which may be too easy, the precursor alone first goes on depositing at 50 °C in rev-vdW-DF2. Only bare C atoms and chains become graphite, so any other fragments can jam the face, and delay that by over 100 K. Growth counts as self-limited at 450 to 500 °C in rev-vdW-DF2; 450 to 600 °C in r²SCAN+rVV10; 475 to 500 °C in optB88-vdW, though it's unlimited at a lower temperature. Only thresholds tell the two apart, so it may still rise in step with the dose. Up to 400 °C the film is etched as CuI in only some functionals (375 to 400 °C in RPBE), so that may be their error. At 375 °C that gas's vapour pressure is about 1e-5 Pa in rev-vdW-DF2, 1e-8 Pa in r²SCAN+rVV10, 1e-5 Pa in optB88-vdW and 1e2 Pa in RPBE.", "rev-vdW-DF2": 323.0, "r²SCAN+rVV10": 373.0, "optB88-vdW": 373.0}, {"member": "CH3CH2OH", "note": "None up to 923 K in RPBE. Perhaps lower in rev-vdW-DF2, r²SCAN+rVV10 and optB88-vdW. At 475 to 500 °C in rev-vdW-DF2 the deposit rises in step with the precursor's dose, though the precursor alone deposits almost nothing. That run has only the shared steps, and may crowd the precursor's own O, N or Si differently, so either result may be false. The precursor's carbon has no sink in the model's main runs, so any that stays shuts the face, and limits the growth by assumption. A lack of deposition by the precursor alone, or a window's upper end, is therefore no sign that it's stable. In the other limit, if its carbon can also become graphite with no barrier, which may be too easy, the precursor alone first goes on depositing at 50 °C in rev-vdW-DF2. Only bare C atoms and chains become graphite, so any other fragments can jam the face, and delay that by over 100 K. Growth counts as self-limited at 175 and 375 to 450 °C in rev-vdW-DF2; 425 to 575 °C in r²SCAN+rVV10; 200 to 275, 350 and 425 to 450 °C in optB88-vdW, though it's unlimited at a lower temperature. Only thresholds tell the two apart, so it may still rise in step with the dose. ", "rev-vdW-DF2": 323.0, "r²SCAN+rVV10": 323.0, "optB88-vdW": 323.0}, {"member": "H2", "note": "None up to 923 K in RPBE. Perhaps lower in rev-vdW-DF2, r²SCAN+rVV10 and optB88-vdW. The precursor's carbon has no sink in the model's main runs, so any that stays shuts the face, and limits the growth by assumption. A lack of deposition by the precursor alone, or a window's upper end, is therefore no sign that it's stable. In the other limit, if its carbon can also become graphite with no barrier, which may be too easy, the precursor alone first goes on depositing at 50 °C in rev-vdW-DF2. Only bare C atoms and chains become graphite, so any other fragments can jam the face, and delay that by over 100 K. Growth counts as self-limited at 450 to 625 °C in rev-vdW-DF2; 450 to 650 °C in r²SCAN+rVV10; 500 to 600 °C in optB88-vdW, though it's unlimited at a lower temperature. Only thresholds tell the two apart, so it may still rise in step with the dose.", "rev-vdW-DF2": 323.0, "r²SCAN+rVV10": 323.0, "optB88-vdW": 323.0}, {"member": "H2O", "note": "None up to 923 K in optB88-vdW and RPBE. With shared crowding, 323 K. The cycles already deposit from 323 K in rev-vdW-DF2 (solid CuO), 323 K in r²SCAN+rVV10 (solid CuO) and 323 K in optB88-vdW (solid CuO), and only the favouring of that solid keeps this from counting. How much of it would form wasn't calculated. The precursor's carbon has no sink in the model's main runs, so any that stays shuts the face, and limits the growth by assumption. A lack of deposition by the precursor alone, or a window's upper end, is therefore no sign that it's stable. In the other limit, if its carbon can also become graphite with no barrier, which may be too easy, the precursor alone first goes on depositing at 50 °C in rev-vdW-DF2. Only bare C atoms and chains become graphite, so any other fragments can jam the face, and delay that by over 100 K. Growth counts as self-limited at 375 to 475 °C in rev-vdW-DF2; 225 to 250 and 375 to 575 °C in r²SCAN+rVV10; 175, 225 to 300 and 400 to 425 °C in optB88-vdW, though it's unlimited at a lower temperature. Only thresholds tell the two apart, so it may still rise in step with the dose. Near or below the simulated amounts of O*, DFT's layers rebuild the face or react, so their saturation is unsure, and a real face may go on reacting.", "rev-vdW-DF2": 748.0, "r²SCAN+rVV10": 723.0}, {"member": "H2O2", "note": "None up to 923 K in rev-vdW-DF2, r²SCAN+rVV10, optB88-vdW and RPBE. The cycles already deposit from 323 K in rev-vdW-DF2 (solid C), 348 K in r²SCAN+rVV10 (solid C) and 323 K in optB88-vdW (solid C), and only the favouring of that solid keeps this from counting. How much of it would form wasn't calculated. At 200 °C in r²SCAN+rVV10 the deposit rises in step with the precursor's dose, though the precursor alone deposits almost nothing. That run has only the shared steps, and may crowd the precursor's own O, N or Si differently, so either result may be false. The precursor's carbon has no sink in the model's main runs, so any that stays shuts the face, and limits the growth by assumption. A lack of deposition by the precursor alone, or a window's upper end, is therefore no sign that it's stable. In the other limit, if its carbon can also become graphite with no barrier, which may be too easy, the precursor alone first goes on depositing at 50 °C in rev-vdW-DF2. Only bare C atoms and chains become graphite, so any other fragments can jam the face, and delay that by over 100 K. Near or below the simulated amounts of O*, DFT's layers rebuild the face or react, so their saturation is unsure, and a real face may go on reacting."}, {"member": "HCHO", "note": "None up to 923 K in RPBE. Perhaps lower in rev-vdW-DF2, r²SCAN+rVV10 and optB88-vdW. At 500 °C in rev-vdW-DF2 the deposit rises in step with the precursor's dose, though the precursor alone deposits almost nothing. That run has only the shared steps, and may crowd the precursor's own O, N or Si differently, so either result may be false. The precursor's carbon has no sink in the model's main runs, so any that stays shuts the face, and limits the growth by assumption. A lack of deposition by the precursor alone, or a window's upper end, is therefore no sign that it's stable. In the other limit, if its carbon can also become graphite with no barrier, which may be too easy, the precursor alone first goes on depositing at 50 °C in rev-vdW-DF2. Only bare C atoms and chains become graphite, so any other fragments can jam the face, and delay that by over 100 K. Growth counts as self-limited at 175 and 325 to 475 °C in rev-vdW-DF2; 400 to 575 °C in r²SCAN+rVV10; 200 °C in optB88-vdW, though it's unlimited at a lower temperature. Only thresholds tell the two apart, so it may still rise in step with the dose. At 400 °C in r²SCAN+rVV10 the cycles don't settle, but swing, and their mean is given. Such swings need the model's uniform layer, and may not be real.", "rev-vdW-DF2": 323.0, "r²SCAN+rVV10": 323.0, "optB88-vdW": 323.0}, {"member": "HCOOH", "note": "None up to 923 K in RPBE. Perhaps lower in rev-vdW-DF2, r²SCAN+rVV10 and optB88-vdW. The precursor's carbon has no sink in the model's main runs, so any that stays shuts the face, and limits the growth by assumption. A lack of deposition by the precursor alone, or a window's upper end, is therefore no sign that it's stable. In the other limit, if its carbon can also become graphite with no barrier, which may be too easy, the precursor alone first goes on depositing at 50 °C in rev-vdW-DF2. Only bare C atoms and chains become graphite, so any other fragments can jam the face, and delay that by over 100 K. Growth counts as self-limited at 425 to 475 °C in rev-vdW-DF2; 400 and 450 to 575 °C in r²SCAN+rVV10, though it's unlimited at a lower temperature. Only thresholds tell the two apart, so it may still rise in step with the dose. At 400 °C in r²SCAN+rVV10 the cycles don't settle, but swing, and their mean is given. Such swings need the model's uniform layer, and may not be real.", "rev-vdW-DF2": 323.0, "r²SCAN+rVV10": 323.0, "optB88-vdW": 323.0}, {"member": "HI and then H2", "note": "None up to 923 K in RPBE. Perhaps lower in rev-vdW-DF2. With shared crowding, 623 K. The cycles already deposit from 323 K in r²SCAN+rVV10 (solid CuI) and 323 K in optB88-vdW (solid CuI), and only the favouring of that solid keeps this from counting. How much of it would form wasn't calculated. At 50 °C rev-vdW-DF2 favours solid CuI after HI, by 0.03 eV an atom. The model keeps such atoms on top, for another dose to remove, so a real film may be less pure, or that solid. The precursor's carbon has no sink in the model's main runs, so any that stays shuts the face, and limits the growth by assumption. A lack of deposition by the precursor alone, or a window's upper end, is therefore no sign that it's stable. In the other limit, if its carbon can also become graphite with no barrier, which may be too easy, the precursor alone first goes on depositing at 50 °C in rev-vdW-DF2. Only bare C atoms and chains become graphite, so any other fragments can jam the face, and delay that by over 100 K. Growth counts as self-limited at 450 to 500 °C in rev-vdW-DF2; 450 to 650 °C in r²SCAN+rVV10; 475 to 500 °C in optB88-vdW, though it's unlimited at a lower temperature. Only thresholds tell the two apart, so it may still rise in step with the dose. Up to 400 °C the film is etched as CuI in only some functionals (250 to 400 °C in RPBE), so that may be their error. At 250 °C that gas's vapour pressure is about 1e-9 Pa in rev-vdW-DF2, 1e-13 Pa in r²SCAN+rVV10, 1e-9 Pa in optB88-vdW and 1e-1 Pa in RPBE.", "rev-vdW-DF2": 323.0, "r²SCAN+rVV10": 373.0, "optB88-vdW": 373.0}, {"member": "N2H4", "note": "None up to 923 K in RPBE. With shared crowding, 623 K. The cycles already deposit from 323 K in rev-vdW-DF2 (solid Cu3N), 323 K in r²SCAN+rVV10 (solid Cu3N) and 323 K in optB88-vdW (solid Cu3N), and only the favouring of that solid keeps this from counting. How much of it would form wasn't calculated. The precursor's carbon has no sink in the model's main runs, so any that stays shuts the face, and limits the growth by assumption. A lack of deposition by the precursor alone, or a window's upper end, is therefore no sign that it's stable. In the other limit, if its carbon can also become graphite with no barrier, which may be too easy, the precursor alone first goes on depositing at 50 °C in rev-vdW-DF2. Only bare C atoms and chains become graphite, so any other fragments can jam the face, and delay that by over 100 K. Growth counts as self-limited at 450 to 625 °C in rev-vdW-DF2; 325 to 650 °C in r²SCAN+rVV10; 175, 250 and 500 to 600 °C in optB88-vdW, though it's unlimited at a lower temperature. Only thresholds tell the two apart, so it may still rise in step with the dose. Near or below the simulated amounts of N*, DFT's layers rebuild the face or react, so their saturation is unsure, and a real face may go on reacting.", "rev-vdW-DF2": 723.0, "r²SCAN+rVV10": 748.0, "optB88-vdW": 773.0}, {"member": "N2O", "note": "None up to 923 K in rev-vdW-DF2, r²SCAN+rVV10 and RPBE. Perhaps lower in optB88-vdW. With shared crowding, 323 K. The cycles already deposit from 348 K in rev-vdW-DF2 (solid C) and 398 K in r²SCAN+rVV10 (solid C), and only the favouring of that solid keeps this from counting. How much of it would form wasn't calculated. At 225 to 250 °C in r²SCAN+rVV10 the deposit rises in step with the precursor's dose, though the precursor alone deposits almost nothing. That run has only the shared steps, and may crowd the precursor's own O, N or Si differently, so either result may be false. The precursor's carbon has no sink in the model's main runs, so any that stays shuts the face, and limits the growth by assumption. A lack of deposition by the precursor alone, or a window's upper end, is therefore no sign that it's stable. In the other limit, if its carbon can also become graphite with no barrier, which may be too easy, the precursor alone first goes on depositing at 50 °C in rev-vdW-DF2. Only bare C atoms and chains become graphite, so any other fragments can jam the face, and delay that by over 100 K. Growth counts as self-limited at 175 to 200 °C in rev-vdW-DF2; 200 °C in r²SCAN+rVV10, though it's unlimited at a lower temperature. Only thresholds tell the two apart, so it may still rise in step with the dose. Near or below the simulated amounts of O*, DFT's layers rebuild the face or react, so their saturation is unsure, and a real face may go on reacting.", "optB88-vdW": 323.0}, {"member": "NH3", "note": "None up to 923 K in RPBE. Perhaps lower in r²SCAN+rVV10. With shared crowding, 323 K. The cycles already deposit from 323 K in rev-vdW-DF2 (solid Cu3N) and 323 K in optB88-vdW (solid Cu3N), and only the favouring of that solid keeps this from counting. How much of it would form wasn't calculated. The precursor's carbon has no sink in the model's main runs, so any that stays shuts the face, and limits the growth by assumption. A lack of deposition by the precursor alone, or a window's upper end, is therefore no sign that it's stable. In the other limit, if its carbon can also become graphite with no barrier, which may be too easy, the precursor alone first goes on depositing at 50 °C in rev-vdW-DF2. Only bare C atoms and chains become graphite, so any other fragments can jam the face, and delay that by over 100 K. Growth counts as self-limited at 200 and 450 to 625 °C in rev-vdW-DF2; 200 to 325 and 450 to 650 °C in r²SCAN+rVV10; 175 and 500 to 600 °C in optB88-vdW, though it's unlimited at a lower temperature. Only thresholds tell the two apart, so it may still rise in step with the dose.", "rev-vdW-DF2": 723.0, "r²SCAN+rVV10": 323.0, "optB88-vdW": 448.0}, {"member": "NH3 and then H2", "note": "None up to 923 K in RPBE. Perhaps lower in rev-vdW-DF2 and r²SCAN+rVV10. The cycles already deposit from 323 K in optB88-vdW (solid Cu3N), and only the favouring of that solid keeps this from counting. How much of it would form wasn't calculated. The precursor's carbon has no sink in the model's main runs, so any that stays shuts the face, and limits the growth by assumption. A lack of deposition by the precursor alone, or a window's upper end, is therefore no sign that it's stable. In the other limit, if its carbon can also become graphite with no barrier, which may be too easy, the precursor alone first goes on depositing at 50 °C in rev-vdW-DF2. Only bare C atoms and chains become graphite, so any other fragments can jam the face, and delay that by over 100 K. Growth counts as self-limited at 450 to 625 °C in rev-vdW-DF2; 450 to 650 °C in r²SCAN+rVV10; 500 to 600 °C in optB88-vdW, though it's unlimited at a lower temperature. Only thresholds tell the two apart, so it may still rise in step with the dose.", "rev-vdW-DF2": 323.0, "r²SCAN+rVV10": 323.0, "optB88-vdW": 423.0}, {"member": "O2", "note": "None up to 923 K in rev-vdW-DF2 and RPBE. The cycles already deposit from 348 K in rev-vdW-DF2 (solid C), 348 K in r²SCAN+rVV10 (solid C) and 348 K in optB88-vdW (solid C), and only the favouring of that solid keeps this from counting. How much of it would form wasn't calculated. With O2 or O3 alone, all 12 checked published processes of Co, Cu, Ni and W gave oxides, which can't grow in these cycles, so the growth of metallic Cu is probably false. At 200 °C in r²SCAN+rVV10 the deposit rises in step with the precursor's dose, though the precursor alone deposits almost nothing. That run has only the shared steps, and may crowd the precursor's own O, N or Si differently, so either result may be false. The precursor's carbon has no sink in the model's main runs, so any that stays shuts the face, and limits the growth by assumption. A lack of deposition by the precursor alone, or a window's upper end, is therefore no sign that it's stable. In the other limit, if its carbon can also become graphite with no barrier, which may be too easy, the precursor alone first goes on depositing at 50 °C in rev-vdW-DF2. Only bare C atoms and chains become graphite, so any other fragments can jam the face, and delay that by over 100 K. Near or below the simulated amounts of O*, DFT's layers rebuild the face or react, so their saturation is unsure, and a real face may go on reacting.", "r²SCAN+rVV10": 473.0, "optB88-vdW": 423.0}, {"member": "O2 and then H2", "note": "None up to 923 K in RPBE. With shared crowding, none. The cycles already deposit from 323 K in rev-vdW-DF2 (solid C), 348 K in r²SCAN+rVV10 (solid C) and 348 K in optB88-vdW (solid C), and only the favouring of that solid keeps this from counting. How much of it would form wasn't calculated. The precursor's carbon has no sink in the model's main runs, so any that stays shuts the face, and limits the growth by assumption. A lack of deposition by the precursor alone, or a window's upper end, is therefore no sign that it's stable. In the other limit, if its carbon can also become graphite with no barrier, which may be too easy, the precursor alone first goes on depositing at 50 °C in rev-vdW-DF2. Only bare C atoms and chains become graphite, so any other fragments can jam the face, and delay that by over 100 K. Near or below the simulated amounts of O*, DFT's layers rebuild the face or react, so their saturation is unsure, and a real face may go on reacting.", "rev-vdW-DF2": 398.0, "r²SCAN+rVV10": 398.0, "optB88-vdW": 423.0}, {"member": "O2 and then NH3", "note": "None up to 923 K in r²SCAN+rVV10 and RPBE. The cycles already deposit from 348 K in rev-vdW-DF2 (solid C), 373 K in r²SCAN+rVV10 (solid C) and 348 K in optB88-vdW (solid C), and only the favouring of that solid keeps this from counting. How much of it would form wasn't calculated. At 275 °C rev-vdW-DF2 favours solid C after Cu(P(CH3)3)(acac), by 1.24 eV an atom; and CuO after O2, by 0.35 eV an atom. The model keeps such atoms on top, for another dose to remove, so a real film may be less pure, or that solid. At 250 to 275 °C in rev-vdW-DF2; 275 °C in optB88-vdW the deposit rises in step with the precursor's dose, though the precursor alone deposits almost nothing. That run has only the shared steps, and may crowd the precursor's own O, N or Si differently, so either result may be false. The precursor's carbon has no sink in the model's main runs, so any that stays shuts the face, and limits the growth by assumption. A lack of deposition by the precursor alone, or a window's upper end, is therefore no sign that it's stable. In the other limit, if its carbon can also become graphite with no barrier, which may be too easy, the precursor alone first goes on depositing at 50 °C in rev-vdW-DF2. Only bare C atoms and chains become graphite, so any other fragments can jam the face, and delay that by over 100 K. Near or below the simulated amounts of CN*, NH* and O*, DFT's layers rebuild the face or react, so their saturation is unsure, and a real face may go on reacting.", "rev-vdW-DF2": 448.0, "optB88-vdW": 523.0}, {"member": "O3", "note": "None up to 923 K in RPBE. With shared crowding, none. The cycles already deposit from 323 K in rev-vdW-DF2 (solid C), 323 K in r²SCAN+rVV10 (solid CuO) and 323 K in optB88-vdW (solid C), and only the favouring of that solid keeps this from counting. How much of it would form wasn't calculated. With O2 or O3 alone, all 12 checked published processes of Co, Cu, Ni and W gave oxides, which can't grow in these cycles, so the growth of metallic Cu is probably false. At 200 °C in r²SCAN+rVV10 the deposit rises in step with the precursor's dose, though the precursor alone deposits almost nothing. That run has only the shared steps, and may crowd the precursor's own O, N or Si differently, so either result may be false. The precursor's carbon has no sink in the model's main runs, so any that stays shuts the face, and limits the growth by assumption. A lack of deposition by the precursor alone, or a window's upper end, is therefore no sign that it's stable. In the other limit, if its carbon can also become graphite with no barrier, which may be too easy, the precursor alone first goes on depositing at 50 °C in rev-vdW-DF2. Only bare C atoms and chains become graphite, so any other fragments can jam the face, and delay that by over 100 K. CuO leaves as fast as its vapour pressure in the model allows at 600 to 650 °C in RPBE. That rate is an upper bound, and the pressure can be several powers of ten off, so any etching, onset or end of growth there is unsure. Near or below the simulated amounts of O*, DFT's layers rebuild the face or react, so their saturation is unsure, and a real face may go on reacting.", "rev-vdW-DF2": 398.0, "r²SCAN+rVV10": 398.0, "optB88-vdW": 423.0}, {"member": "O3 and then H2", "note": "None up to 923 K in RPBE. Perhaps lower in optB88-vdW. With shared crowding, none. The cycles already deposit from 323 K in rev-vdW-DF2 (solid C), and only the favouring of that solid keeps this from counting. How much of it would form wasn't calculated. The precursor's carbon has no sink in the model's main runs, so any that stays shuts the face, and limits the growth by assumption. A lack of deposition by the precursor alone, or a window's upper end, is therefore no sign that it's stable. In the other limit, if its carbon can also become graphite with no barrier, which may be too easy, the precursor alone first goes on depositing at 50 °C in rev-vdW-DF2. Only bare C atoms and chains become graphite, so any other fragments can jam the face, and delay that by over 100 K. CuO leaves as fast as its vapour pressure in the model allows at 600 to 650 °C in RPBE. That rate is an upper bound, and the pressure can be several powers of ten off, so any etching, onset or end of growth there is unsure. Near or below the simulated amounts of O*, DFT's layers rebuild the face or react, so their saturation is unsure, and a real face may go on reacting.", "rev-vdW-DF2": 398.0, "r²SCAN+rVV10": 348.0, "optB88-vdW": 323.0}, {"member": "Si2H6", "note": "None up to 923 K in rev-vdW-DF2, r²SCAN+rVV10, optB88-vdW and RPBE. The cycles already deposit from 323 K in rev-vdW-DF2 (solid SiO2), 323 K in r²SCAN+rVV10 (solid SiO2) and 323 K in optB88-vdW (solid SiO2), and only the favouring of that solid keeps this from counting. How much of it would form wasn't calculated. The precursor's carbon has no sink in the model's main runs, so any that stays shuts the face, and limits the growth by assumption. A lack of deposition by the precursor alone, or a window's upper end, is therefore no sign that it's stable. In the other limit, if its carbon can also become graphite with no barrier, which may be too easy, the precursor alone first goes on depositing at 50 °C in rev-vdW-DF2. Only bare C atoms and chains become graphite, so any other fragments can jam the face, and delay that by over 100 K. Growth counts as self-limited at 175 °C in optB88-vdW, though it's unlimited at a lower temperature. Only thresholds tell the two apart, so it may still rise in step with the dose. "}, {"member": "SiH(CH3)3", "note": "None up to 923 K in RPBE. Perhaps lower in rev-vdW-DF2, r²SCAN+rVV10 and optB88-vdW. The precursor's carbon has no sink in the model's main runs, so any that stays shuts the face, and limits the growth by assumption. A lack of deposition by the precursor alone, or a window's upper end, is therefore no sign that it's stable. In the other limit, if its carbon can also become graphite with no barrier, which may be too easy, the precursor alone first goes on depositing at 50 °C in rev-vdW-DF2. Only bare C atoms and chains become graphite, so any other fragments can jam the face, and delay that by over 100 K. Growth counts as self-limited at 200 to 225 °C in rev-vdW-DF2; 200 to 225 °C in r²SCAN+rVV10; 250 to 275 and 325 °C in optB88-vdW, though it's unlimited at a lower temperature. Only thresholds tell the two apart, so it may still rise in step with the dose. ", "rev-vdW-DF2": 323.0, "r²SCAN+rVV10": 323.0, "optB88-vdW": 323.0}, {"member": "SiH4", "note": "None up to 923 K in rev-vdW-DF2, r²SCAN+rVV10, optB88-vdW and RPBE. The cycles already deposit from 323 K in rev-vdW-DF2 (solid SiO2), 323 K in r²SCAN+rVV10 (solid SiO2) and 323 K in optB88-vdW (solid SiO2), and only the favouring of that solid keeps this from counting. How much of it would form wasn't calculated. The precursor's carbon has no sink in the model's main runs, so any that stays shuts the face, and limits the growth by assumption. A lack of deposition by the precursor alone, or a window's upper end, is therefore no sign that it's stable. In the other limit, if its carbon can also become graphite with no barrier, which may be too easy, the precursor alone first goes on depositing at 50 °C in rev-vdW-DF2. Only bare C atoms and chains become graphite, so any other fragments can jam the face, and delay that by over 100 K. Growth counts as self-limited at 175 °C in optB88-vdW, though it's unlimited at a lower temperature. Only thresholds tell the two apart, so it may still rise in step with the dose. "}, {"member": "Zn(C2H5)2", "note": "None up to 923 K in RPBE. Perhaps lower in rev-vdW-DF2 and optB88-vdW. The cycles already deposit from 323 K in r²SCAN+rVV10 (solid ZnO), and only the favouring of that solid keeps this from counting. How much of it would form wasn't calculated. The precursor's carbon has no sink in the model's main runs, so any that stays shuts the face, and limits the growth by assumption. A lack of deposition by the precursor alone, or a window's upper end, is therefore no sign that it's stable. In the other limit, if its carbon can also become graphite with no barrier, which may be too easy, the precursor alone first goes on depositing at 50 °C in rev-vdW-DF2. Only bare C atoms and chains become graphite, so any other fragments can jam the face, and delay that by over 100 K. Zn leaves as fast as its vapour pressure in the model allows at 100 °C in rev-vdW-DF2; 200 to 650 °C in r²SCAN+rVV10. That rate is an upper bound, and the pressure can be several powers of ten off, so any etching, onset or end of growth there is unsure. At 400 °C in rev-vdW-DF2 growth counts as unlimited only because it's over 30 atoms a nm². It may be saturated, since one layer of Zn can reduce about 45 of a monohalide. Growth counts as self-limited at 450 to 625 °C in rev-vdW-DF2; 500 to 600 °C in optB88-vdW, though it's unlimited at a lower temperature. Only thresholds tell the two apart, so it may still rise in step with the dose.", "rev-vdW-DF2": 323.0, "r²SCAN+rVV10": 923.0, "optB88-vdW": 323.0}, {"member": "chd", "note": "None up to 923 K in RPBE. Perhaps lower in rev-vdW-DF2, r²SCAN+rVV10 and optB88-vdW. The precursor's carbon has no sink in the model's main runs, so any that stays shuts the face, and limits the growth by assumption. A lack of deposition by the precursor alone, or a window's upper end, is therefore no sign that it's stable. In the other limit, if its carbon can also become graphite with no barrier, which may be too easy, the precursor alone first goes on depositing at 50 °C in rev-vdW-DF2. Only bare C atoms and chains become graphite, so any other fragments can jam the face, and delay that by over 100 K. Growth counts as self-limited at 425 to 625 °C in rev-vdW-DF2; 450 to 650 °C in r²SCAN+rVV10; 500 to 625 °C in optB88-vdW, though it's unlimited at a lower temperature. Only thresholds tell the two apart, so it may still rise in step with the dose. At 325 °C in r²SCAN+rVV10 the cycles don't settle, but swing, and their mean is given. Such swings need the model's uniform layer, and may not be real.", "rev-vdW-DF2": 323.0, "r²SCAN+rVV10": 323.0, "optB88-vdW": 323.0}], "agreement": {"all methods": {"on_each_member's_sign": {"agree": 23, "disagree": 0}, "on_each_pair's_order": {"agree": 101, "disagree": 23, "too_close_to_tell": 126}}, "rev-vdW-DF2 against optB88-vdW": {"on_each_member's_sign": {"agree": 21, "disagree": 0}, "on_each_pair's_order": {"agree": 93, "disagree": 5, "too_close_to_tell": 112}, "mean_difference": 1.19, "mean_absolute_difference_as_percent_of_the_mean_size": 9.5, "mean_absolute_difference_in_changes_between_members_as_percent_of_their_mean_size": 64.4}, "r²SCAN+rVV10 against optB88-vdW": {"on_each_member's_sign": {"agree": 21, "disagree": 0}, "on_each_pair's_order": {"agree": 91, "disagree": 13, "too_close_to_tell": 106}, "mean_difference": 35.7, "mean_absolute_difference_as_percent_of_the_mean_size": 16.8, "mean_absolute_difference_in_changes_between_members_as_percent_of_their_mean_size": 129.5}}}, {"quantity": "the width of the film's window of self-limited growth up to 400 °C, in K (25 for each temperature in it)", "methods_and_checks": ["Our own mean-field simulations of thermal ALD on one face of the film, every 25 °C from 50 to 650 °C, with rate constants from plane-wave DFT: rev-vdW-DF2's structures and vibrations, and each functional's single points. Doses are 10 Pa of the precursor for 2 s and 100 Pa of each co-reactant for 10 s. optB88-vdW is close kin to rev-vdW-DF2, and RPBE has no dispersion, which can give a molecule a false barrier to landing. The model has only the film's own surface and buries free carbon only where a quantity says so, so it can miss the decomposition that ends a real window. It assumes that by-products never return, so that an uphill cycle can run, that a dose of Si or B limits itself, and that just one layer of a compound film can react in a cycle, and mixes freely. It also assumes that H and a co-reactant's own species don't crowd the precursor's, though in DFT's layers they do. Many windows rest on that, so a note gives rev-vdW-DF2's value with shared crowding where it differs. Each cycle has its own list of steps, whose choice can change a carbon-bearing precursor's growth hundreds of times, and decide whether there is any. A full layer can jam, since a step's products need their whole size in it, which can give a false lack of growth. Growth can be very sensitive to those sizes: making one residue 7% smaller cut one cycle's a hundredfold, and giving fragments that differ only in H their own sizes, in place of one, moved some onsets by over 200 K, in several functionals alike. Growth counts as the film's where it's near its composition, the precursor doesn't go on depositing with its residues, and no one foreign solid stays favoured, with over one atom a nm² of its foreign elements on the face, through all the doses (in unlimited growth, the precursor's) of the last cycle, or of most of the last ones where they swing. One usually is after some dose, so a real film may be impure. Growth doesn't count as self-limited where a longer dose of the precursor, or of a co-reactant with Al or Zn, was found to raise the deposit steeply, to several layers. All four functionals put every checked deposition from a halide, a carbonyl or RuO4 too far uphill, by about half of its enthalpy's mean size, so a lack of growth, or etching, may be false even where they agree. This model missed our pass mark against published processes (70% of each outcome right, and temperatures within 50 K, better than guessing their median and 75% in order). So did an earlier version, whose cases guided its changes. It ran at its own doses, on flat faces, and is fitted to no case, but wasn't built blind to any. Growth counted, self-limited or not, at any temperature that the paper tried, unless one foreign solid stayed favoured. The figures are rev-vdW-DF2's. Its new cases are too few for a pass. Of 6 processes that grew the metal, it grew it in 3, but all of those are just old cases with one more dose. In 6 that grew an oxide or a nitride, it grew no metal, but nothing else either. For 7 precursors, its temperatures of decomposition were a mean 219 K from the published ones (42% of the absolute temperature; +162 K with its sign), or 120 K (23%; +40 K) if their carbon can become graphite, against 85 K for guessing their median. Many of the published ones are only upper bounds, and one is disputed. On the old cases, which are no test of the changes, it grew the metal in 19 of the 24 that did (RPBE in 4, and rev-vdW-DF2 in 2 if every adsorbate crowds every other), and wrongly in 3 of the 11 that didn't. It was off by 78 K (16%; +58 K) in 18 lowest reported temperatures of growth, against 47 K for guessing, and by 267 K (50%; +255 K) in 8 of decomposition, or 126 K (24%; +37 K) with graphite, against 86 K. Temperatures outside 50 to 650 °C count as those ends, and without graphite 9 of the 15 precursors didn't decompose below 650 °C. Most of the processes that grew the metal burn the ligands of Ru, Rh or Ir, and none confirms the model's growth from a chloride, or of a silicide or an aluminide. The model also missed our pass mark on published processes for Co, Cu, Ni, Pt, W and four nitrides, with no silicide or aluminide among them. They were listed beforehand, but the model was then changed after runs on closely related cycles, and a few weren't calculated. In rev-vdW-DF2 it grew the metal in 13 of 15 that did (7 if every adsorbate crowds every other, and 4 in RPBE), though two of those were only a Cu precursor's own decomposition. The count stayed at 13 until more of nitrogen's steps were added, which made it 14, but that came after these results had been seen, so the gain is no test. It grew the metal in just 2 of 12 more that had been set aside as poorer tests. It grew a conducting nitride in 2 of 10 that did, and only from 450 °C. Of 28 that gave an oxide, another nitride or nothing, it wrongly grew the conductor in 11 (4 with that crowding), and nothing in 14. With O₂ or O₃ as the only co-reactant, all 12 processes of Co, Cu, Ni and W really gave oxides, but it gave the metal in 7. It was off by a mean 122 K (23% of the absolute temperature; +89 K with its sign) in 11 lowest reported temperatures of growth, most of all on the nitrides, against 79 K for guessing their median. In 11 temperatures of decomposition, many only bounds and none on Cu or Ni, it was off by 264 K (51%; +264 K), or 135 K (26%; +84 K) with graphite, against 66 K. Those figures count as 650 °C the 2 that didn't grow below that, and the 7 that didn't decompose (1 with graphite)."], "members": [{"member": "(CH3)2NNH2", "note": "With shared crowding, 25 K. The precursor's carbon has no sink in the model's main runs, so any that stays shuts the face, and limits the growth by assumption. A lack of deposition by the precursor alone, or a window's upper end, is therefore no sign that it's stable. In the other limit, if its carbon can also become graphite with no barrier, which may be too easy, the precursor alone first goes on depositing at 50 °C in rev-vdW-DF2. Only bare C atoms and chains become graphite, so any other fragments can jam the face, and delay that by over 100 K. Growth counts as self-limited at 275 and 450 to 625 °C in rev-vdW-DF2; 200, 325 and 375 to 650 °C in r²SCAN+rVV10; 250 and 500 to 600 °C in optB88-vdW, though it's unlimited at a lower temperature. Only thresholds tell the two apart, so it may still rise in step with the dose. At 325 °C in r²SCAN+rVV10 the cycles don't settle, but swing, and their mean is given. Such swings need the model's uniform layer, and may not be real. Near or below the simulated amounts of NH* and N*, DFT's layers rebuild the face or react, so their saturation is unsure, and a real face may go on reacting.", "rev-vdW-DF2": 0.0, "r²SCAN+rVV10": 0.0, "RPBE": 0.0}, {"member": "(CH3)3CNH2", "note": "With shared crowding, 25 K. The precursor's carbon has no sink in the model's main runs, so any that stays shuts the face, and limits the growth by assumption. A lack of deposition by the precursor alone, or a window's upper end, is therefore no sign that it's stable. In the other limit, if its carbon can also become graphite with no barrier, which may be too easy, the precursor alone first goes on depositing at 50 °C in rev-vdW-DF2. Only bare C atoms and chains become graphite, so any other fragments can jam the face, and delay that by over 100 K. Growth counts as self-limited at 200 °C in r²SCAN+rVV10; 175 °C in optB88-vdW, though it's unlimited at a lower temperature. Only thresholds tell the two apart, so it may still rise in step with the dose. ", "rev-vdW-DF2": 0.0, "r²SCAN+rVV10": 0.0, "RPBE": 0.0}, {"member": "Al(CH3)3", "note": "The precursor's carbon has no sink in the model's main runs, so any that stays shuts the face, and limits the growth by assumption. A lack of deposition by the precursor alone, or a window's upper end, is therefore no sign that it's stable. In the other limit, if its carbon can also become graphite with no barrier, which may be too easy, the precursor alone first goes on depositing at 50 °C in rev-vdW-DF2. Only bare C atoms and chains become graphite, so any other fragments can jam the face, and delay that by over 100 K. Growth counts as self-limited at 175 to 350 °C in rev-vdW-DF2; 250 °C in r²SCAN+rVV10; 175 to 350 °C in optB88-vdW, though it's unlimited at a lower temperature. Only thresholds tell the two apart, so it may still rise in step with the dose. At 250 to 275 and 350 °C in rev-vdW-DF2 the cycles don't settle, but swing, and their mean is given. Such swings need the model's uniform layer, and may not be real.", "rev-vdW-DF2": 0.0, "r²SCAN+rVV10": 0.0, "RPBE": 0.0}, {"member": "AlH3(N(CH3)3)", "note": "The precursor's carbon has no sink in the model's main runs, so any that stays shuts the face, and limits the growth by assumption. A lack of deposition by the precursor alone, or a window's upper end, is therefore no sign that it's stable. In the other limit, if its carbon can also become graphite with no barrier, which may be too easy, the precursor alone first goes on depositing at 50 °C in rev-vdW-DF2. Only bare C atoms and chains become graphite, so any other fragments can jam the face, and delay that by over 100 K.", "rev-vdW-DF2": 0.0, "r²SCAN+rVV10": 0.0, "optB88-vdW": 0.0, "RPBE": 0.0}, {"member": "B2H6", "note": "The precursor's carbon has no sink in the model's main runs, so any that stays shuts the face, and limits the growth by assumption. A lack of deposition by the precursor alone, or a window's upper end, is therefore no sign that it's stable. In the other limit, if its carbon can also become graphite with no barrier, which may be too easy, the precursor alone first goes on depositing at 50 °C in rev-vdW-DF2. Only bare C atoms and chains become graphite, so any other fragments can jam the face, and delay that by over 100 K. Growth counts as self-limited at 200 °C in r²SCAN+rVV10; 175 to 200 °C in optB88-vdW, though it's unlimited at a lower temperature. Only thresholds tell the two apart, so it may still rise in step with the dose. ", "rev-vdW-DF2": 0.0, "r²SCAN+rVV10": 0.0, "optB88-vdW": 0.0, "RPBE": 0.0}, {"member": "CH3CH(CH3)OH", "note": "The precursor's carbon has no sink in the model's main runs, so any that stays shuts the face, and limits the growth by assumption. A lack of deposition by the precursor alone, or a window's upper end, is therefore no sign that it's stable. In the other limit, if its carbon can also become graphite with no barrier, which may be too easy, the precursor alone first goes on depositing at 50 °C in rev-vdW-DF2. Only bare C atoms and chains become graphite, so any other fragments can jam the face, and delay that by over 100 K. Growth counts as self-limited at 175 to 200 and 575 to 625 °C in rev-vdW-DF2; 575 °C in r²SCAN+rVV10; 225 to 275, 450, 575 and 625 to 650 °C in optB88-vdW, though it's unlimited at a lower temperature. Only thresholds tell the two apart, so it may still rise in step with the dose. ", "rev-vdW-DF2": 0.0, "r²SCAN+rVV10": 0.0, "optB88-vdW": 0.0, "RPBE": 0.0}, {"member": "CH3CH2I and then H2", "note": "With shared crowding, 25 K. The precursor's carbon has no sink in the model's main runs, so any that stays shuts the face, and limits the growth by assumption. A lack of deposition by the precursor alone, or a window's upper end, is therefore no sign that it's stable. In the other limit, if its carbon can also become graphite with no barrier, which may be too easy, the precursor alone first goes on depositing at 50 °C in rev-vdW-DF2. Only bare C atoms and chains become graphite, so any other fragments can jam the face, and delay that by over 100 K. Growth counts as self-limited at 450 to 500 °C in rev-vdW-DF2; 450 to 600 °C in r²SCAN+rVV10; 475 to 500 °C in optB88-vdW, though it's unlimited at a lower temperature. Only thresholds tell the two apart, so it may still rise in step with the dose. Up to 400 °C the film is etched as CuI in only some functionals (375 to 400 °C in RPBE), so that may be their error. At 375 °C that gas's vapour pressure is about 1e-5 Pa in rev-vdW-DF2, 1e-8 Pa in r²SCAN+rVV10, 1e-5 Pa in optB88-vdW and 1e2 Pa in RPBE.", "rev-vdW-DF2": 0.0, "r²SCAN+rVV10": 0.0, "optB88-vdW": 0.0, "RPBE": 0.0}, {"member": "CH3CH2OH", "note": "At 475 to 500 °C in rev-vdW-DF2 the deposit rises in step with the precursor's dose, though the precursor alone deposits almost nothing. That run has only the shared steps, and may crowd the precursor's own O, N or Si differently, so either result may be false. The precursor's carbon has no sink in the model's main runs, so any that stays shuts the face, and limits the growth by assumption. A lack of deposition by the precursor alone, or a window's upper end, is therefore no sign that it's stable. In the other limit, if its carbon can also become graphite with no barrier, which may be too easy, the precursor alone first goes on depositing at 50 °C in rev-vdW-DF2. Only bare C atoms and chains become graphite, so any other fragments can jam the face, and delay that by over 100 K. Growth counts as self-limited at 175 and 375 to 450 °C in rev-vdW-DF2; 425 to 575 °C in r²SCAN+rVV10; 200 to 275, 350 and 425 to 450 °C in optB88-vdW, though it's unlimited at a lower temperature. Only thresholds tell the two apart, so it may still rise in step with the dose. ", "rev-vdW-DF2": 0.0, "r²SCAN+rVV10": 0.0, "optB88-vdW": 0.0, "RPBE": 0.0}, {"member": "H2", "note": "The precursor's carbon has no sink in the model's main runs, so any that stays shuts the face, and limits the growth by assumption. A lack of deposition by the precursor alone, or a window's upper end, is therefore no sign that it's stable. In the other limit, if its carbon can also become graphite with no barrier, which may be too easy, the precursor alone first goes on depositing at 50 °C in rev-vdW-DF2. Only bare C atoms and chains become graphite, so any other fragments can jam the face, and delay that by over 100 K. Growth counts as self-limited at 450 to 625 °C in rev-vdW-DF2; 450 to 650 °C in r²SCAN+rVV10; 500 to 600 °C in optB88-vdW, though it's unlimited at a lower temperature. Only thresholds tell the two apart, so it may still rise in step with the dose.", "rev-vdW-DF2": 0.0, "r²SCAN+rVV10": 0.0, "optB88-vdW": 0.0, "RPBE": 0.0}, {"member": "H2O", "note": "The precursor's carbon has no sink in the model's main runs, so any that stays shuts the face, and limits the growth by assumption. A lack of deposition by the precursor alone, or a window's upper end, is therefore no sign that it's stable. In the other limit, if its carbon can also become graphite with no barrier, which may be too easy, the precursor alone first goes on depositing at 50 °C in rev-vdW-DF2. Only bare C atoms and chains become graphite, so any other fragments can jam the face, and delay that by over 100 K. Growth counts as self-limited at 375 to 475 °C in rev-vdW-DF2; 225 to 250 and 375 to 575 °C in r²SCAN+rVV10; 175, 225 to 300 and 400 to 425 °C in optB88-vdW, though it's unlimited at a lower temperature. Only thresholds tell the two apart, so it may still rise in step with the dose. Near or below the simulated amounts of O*, DFT's layers rebuild the face or react, so their saturation is unsure, and a real face may go on reacting.", "rev-vdW-DF2": 0.0, "r²SCAN+rVV10": 0.0, "optB88-vdW": 0.0, "RPBE": 0.0}, {"member": "H2O2", "note": "At 200 °C in r²SCAN+rVV10 the deposit rises in step with the precursor's dose, though the precursor alone deposits almost nothing. That run has only the shared steps, and may crowd the precursor's own O, N or Si differently, so either result may be false. The precursor's carbon has no sink in the model's main runs, so any that stays shuts the face, and limits the growth by assumption. A lack of deposition by the precursor alone, or a window's upper end, is therefore no sign that it's stable. In the other limit, if its carbon can also become graphite with no barrier, which may be too easy, the precursor alone first goes on depositing at 50 °C in rev-vdW-DF2. Only bare C atoms and chains become graphite, so any other fragments can jam the face, and delay that by over 100 K. Near or below the simulated amounts of O*, DFT's layers rebuild the face or react, so their saturation is unsure, and a real face may go on reacting.", "rev-vdW-DF2": 0.0, "r²SCAN+rVV10": 0.0, "optB88-vdW": 0.0, "RPBE": 0.0}, {"member": "HCHO", "note": "At 500 °C in rev-vdW-DF2 the deposit rises in step with the precursor's dose, though the precursor alone deposits almost nothing. That run has only the shared steps, and may crowd the precursor's own O, N or Si differently, so either result may be false. The precursor's carbon has no sink in the model's main runs, so any that stays shuts the face, and limits the growth by assumption. A lack of deposition by the precursor alone, or a window's upper end, is therefore no sign that it's stable. In the other limit, if its carbon can also become graphite with no barrier, which may be too easy, the precursor alone first goes on depositing at 50 °C in rev-vdW-DF2. Only bare C atoms and chains become graphite, so any other fragments can jam the face, and delay that by over 100 K. Growth counts as self-limited at 175 and 325 to 475 °C in rev-vdW-DF2; 400 to 575 °C in r²SCAN+rVV10; 200 °C in optB88-vdW, though it's unlimited at a lower temperature. Only thresholds tell the two apart, so it may still rise in step with the dose. At 400 °C in r²SCAN+rVV10 the cycles don't settle, but swing, and their mean is given. Such swings need the model's uniform layer, and may not be real.", "rev-vdW-DF2": 0.0, "r²SCAN+rVV10": 0.0, "optB88-vdW": 0.0, "RPBE": 0.0}, {"member": "HCOOH", "note": "The precursor's carbon has no sink in the model's main runs, so any that stays shuts the face, and limits the growth by assumption. A lack of deposition by the precursor alone, or a window's upper end, is therefore no sign that it's stable. In the other limit, if its carbon can also become graphite with no barrier, which may be too easy, the precursor alone first goes on depositing at 50 °C in rev-vdW-DF2. Only bare C atoms and chains become graphite, so any other fragments can jam the face, and delay that by over 100 K. Growth counts as self-limited at 425 to 475 °C in rev-vdW-DF2; 400 and 450 to 575 °C in r²SCAN+rVV10, though it's unlimited at a lower temperature. Only thresholds tell the two apart, so it may still rise in step with the dose. At 400 °C in r²SCAN+rVV10 the cycles don't settle, but swing, and their mean is given. Such swings need the model's uniform layer, and may not be real.", "rev-vdW-DF2": 0.0, "r²SCAN+rVV10": 0.0, "optB88-vdW": 0.0, "RPBE": 0.0}, {"member": "HI and then H2", "note": "With shared crowding, 75 K. The precursor's carbon has no sink in the model's main runs, so any that stays shuts the face, and limits the growth by assumption. A lack of deposition by the precursor alone, or a window's upper end, is therefore no sign that it's stable. In the other limit, if its carbon can also become graphite with no barrier, which may be too easy, the precursor alone first goes on depositing at 50 °C in rev-vdW-DF2. Only bare C atoms and chains become graphite, so any other fragments can jam the face, and delay that by over 100 K. Growth counts as self-limited at 450 to 500 °C in rev-vdW-DF2; 450 to 650 °C in r²SCAN+rVV10; 475 to 500 °C in optB88-vdW, though it's unlimited at a lower temperature. Only thresholds tell the two apart, so it may still rise in step with the dose. Up to 400 °C the film is etched as CuI in only some functionals (250 to 400 °C in RPBE), so that may be their error. At 250 °C that gas's vapour pressure is about 1e-9 Pa in rev-vdW-DF2, 1e-13 Pa in r²SCAN+rVV10, 1e-9 Pa in optB88-vdW and 1e-1 Pa in RPBE.", "rev-vdW-DF2": 0.0, "r²SCAN+rVV10": 0.0, "optB88-vdW": 0.0, "RPBE": 0.0}, {"member": "N2H4", "note": "The precursor's carbon has no sink in the model's main runs, so any that stays shuts the face, and limits the growth by assumption. A lack of deposition by the precursor alone, or a window's upper end, is therefore no sign that it's stable. In the other limit, if its carbon can also become graphite with no barrier, which may be too easy, the precursor alone first goes on depositing at 50 °C in rev-vdW-DF2. Only bare C atoms and chains become graphite, so any other fragments can jam the face, and delay that by over 100 K. Growth counts as self-limited at 450 to 625 °C in rev-vdW-DF2; 325 to 650 °C in r²SCAN+rVV10; 175, 250 and 500 to 600 °C in optB88-vdW, though it's unlimited at a lower temperature. Only thresholds tell the two apart, so it may still rise in step with the dose. Near or below the simulated amounts of N*, DFT's layers rebuild the face or react, so their saturation is unsure, and a real face may go on reacting.", "rev-vdW-DF2": 0.0, "r²SCAN+rVV10": 0.0, "optB88-vdW": 0.0, "RPBE": 0.0}, {"member": "N2O", "note": "At 225 to 250 °C in r²SCAN+rVV10 the deposit rises in step with the precursor's dose, though the precursor alone deposits almost nothing. That run has only the shared steps, and may crowd the precursor's own O, N or Si differently, so either result may be false. The precursor's carbon has no sink in the model's main runs, so any that stays shuts the face, and limits the growth by assumption. A lack of deposition by the precursor alone, or a window's upper end, is therefore no sign that it's stable. In the other limit, if its carbon can also become graphite with no barrier, which may be too easy, the precursor alone first goes on depositing at 50 °C in rev-vdW-DF2. Only bare C atoms and chains become graphite, so any other fragments can jam the face, and delay that by over 100 K. Growth counts as self-limited at 175 to 200 °C in rev-vdW-DF2; 200 °C in r²SCAN+rVV10, though it's unlimited at a lower temperature. Only thresholds tell the two apart, so it may still rise in step with the dose. Near or below the simulated amounts of O*, DFT's layers rebuild the face or react, so their saturation is unsure, and a real face may go on reacting.", "rev-vdW-DF2": 0.0, "r²SCAN+rVV10": 0.0, "optB88-vdW": 0.0, "RPBE": 0.0}, {"member": "NH3", "note": "With shared crowding, 25 K. The precursor's carbon has no sink in the model's main runs, so any that stays shuts the face, and limits the growth by assumption. A lack of deposition by the precursor alone, or a window's upper end, is therefore no sign that it's stable. In the other limit, if its carbon can also become graphite with no barrier, which may be too easy, the precursor alone first goes on depositing at 50 °C in rev-vdW-DF2. Only bare C atoms and chains become graphite, so any other fragments can jam the face, and delay that by over 100 K. Growth counts as self-limited at 200 and 450 to 625 °C in rev-vdW-DF2; 200 to 325 and 450 to 650 °C in r²SCAN+rVV10; 175 and 500 to 600 °C in optB88-vdW, though it's unlimited at a lower temperature. Only thresholds tell the two apart, so it may still rise in step with the dose.", "rev-vdW-DF2": 0.0, "r²SCAN+rVV10": 0.0, "RPBE": 0.0}, {"member": "NH3 and then H2", "note": "The precursor's carbon has no sink in the model's main runs, so any that stays shuts the face, and limits the growth by assumption. A lack of deposition by the precursor alone, or a window's upper end, is therefore no sign that it's stable. In the other limit, if its carbon can also become graphite with no barrier, which may be too easy, the precursor alone first goes on depositing at 50 °C in rev-vdW-DF2. Only bare C atoms and chains become graphite, so any other fragments can jam the face, and delay that by over 100 K. Growth counts as self-limited at 450 to 625 °C in rev-vdW-DF2; 450 to 650 °C in r²SCAN+rVV10; 500 to 600 °C in optB88-vdW, though it's unlimited at a lower temperature. Only thresholds tell the two apart, so it may still rise in step with the dose.", "rev-vdW-DF2": 0.0, "r²SCAN+rVV10": 0.0, "optB88-vdW": 0.0, "RPBE": 0.0}, {"member": "O2", "note": "With O2 or O3 alone, all 12 checked published processes of Co, Cu, Ni and W gave oxides, which can't grow in these cycles, so the growth of metallic Cu is probably false. At 200 °C in r²SCAN+rVV10 the deposit rises in step with the precursor's dose, though the precursor alone deposits almost nothing. That run has only the shared steps, and may crowd the precursor's own O, N or Si differently, so either result may be false. The precursor's carbon has no sink in the model's main runs, so any that stays shuts the face, and limits the growth by assumption. A lack of deposition by the precursor alone, or a window's upper end, is therefore no sign that it's stable. In the other limit, if its carbon can also become graphite with no barrier, which may be too easy, the precursor alone first goes on depositing at 50 °C in rev-vdW-DF2. Only bare C atoms and chains become graphite, so any other fragments can jam the face, and delay that by over 100 K. Near or below the simulated amounts of O*, DFT's layers rebuild the face or react, so their saturation is unsure, and a real face may go on reacting.", "rev-vdW-DF2": 0.0, "r²SCAN+rVV10": 0.0, "optB88-vdW": 0.0, "RPBE": 0.0}, {"member": "O2 and then H2", "note": "The precursor's carbon has no sink in the model's main runs, so any that stays shuts the face, and limits the growth by assumption. A lack of deposition by the precursor alone, or a window's upper end, is therefore no sign that it's stable. In the other limit, if its carbon can also become graphite with no barrier, which may be too easy, the precursor alone first goes on depositing at 50 °C in rev-vdW-DF2. Only bare C atoms and chains become graphite, so any other fragments can jam the face, and delay that by over 100 K. Near or below the simulated amounts of O*, DFT's layers rebuild the face or react, so their saturation is unsure, and a real face may go on reacting.", "rev-vdW-DF2": 0.0, "r²SCAN+rVV10": 0.0, "optB88-vdW": 0.0, "RPBE": 0.0}, {"member": "O2 and then NH3", "note": "At 250 to 275 °C in rev-vdW-DF2; 275 °C in optB88-vdW the deposit rises in step with the precursor's dose, though the precursor alone deposits almost nothing. That run has only the shared steps, and may crowd the precursor's own O, N or Si differently, so either result may be false. The precursor's carbon has no sink in the model's main runs, so any that stays shuts the face, and limits the growth by assumption. A lack of deposition by the precursor alone, or a window's upper end, is therefore no sign that it's stable. In the other limit, if its carbon can also become graphite with no barrier, which may be too easy, the precursor alone first goes on depositing at 50 °C in rev-vdW-DF2. Only bare C atoms and chains become graphite, so any other fragments can jam the face, and delay that by over 100 K. Near or below the simulated amounts of CN*, NH* and O*, DFT's layers rebuild the face or react, so their saturation is unsure, and a real face may go on reacting.", "rev-vdW-DF2": 0.0, "r²SCAN+rVV10": 0.0, "optB88-vdW": 0.0, "RPBE": 0.0}, {"member": "O3", "note": "With O2 or O3 alone, all 12 checked published processes of Co, Cu, Ni and W gave oxides, which can't grow in these cycles, so the growth of metallic Cu is probably false. At 200 °C in r²SCAN+rVV10 the deposit rises in step with the precursor's dose, though the precursor alone deposits almost nothing. That run has only the shared steps, and may crowd the precursor's own O, N or Si differently, so either result may be false. The precursor's carbon has no sink in the model's main runs, so any that stays shuts the face, and limits the growth by assumption. A lack of deposition by the precursor alone, or a window's upper end, is therefore no sign that it's stable. In the other limit, if its carbon can also become graphite with no barrier, which may be too easy, the precursor alone first goes on depositing at 50 °C in rev-vdW-DF2. Only bare C atoms and chains become graphite, so any other fragments can jam the face, and delay that by over 100 K. CuO leaves as fast as its vapour pressure in the model allows at 600 to 650 °C in RPBE. That rate is an upper bound, and the pressure can be several powers of ten off, so any etching, onset or end of growth there is unsure. Near or below the simulated amounts of O*, DFT's layers rebuild the face or react, so their saturation is unsure, and a real face may go on reacting.", "rev-vdW-DF2": 0.0, "r²SCAN+rVV10": 0.0, "optB88-vdW": 0.0, "RPBE": 0.0}, {"member": "O3 and then H2", "note": "The precursor's carbon has no sink in the model's main runs, so any that stays shuts the face, and limits the growth by assumption. A lack of deposition by the precursor alone, or a window's upper end, is therefore no sign that it's stable. In the other limit, if its carbon can also become graphite with no barrier, which may be too easy, the precursor alone first goes on depositing at 50 °C in rev-vdW-DF2. Only bare C atoms and chains become graphite, so any other fragments can jam the face, and delay that by over 100 K. CuO leaves as fast as its vapour pressure in the model allows at 600 to 650 °C in RPBE. That rate is an upper bound, and the pressure can be several powers of ten off, so any etching, onset or end of growth there is unsure. Near or below the simulated amounts of O*, DFT's layers rebuild the face or react, so their saturation is unsure, and a real face may go on reacting.", "rev-vdW-DF2": 0.0, "r²SCAN+rVV10": 0.0, "optB88-vdW": 0.0, "RPBE": 0.0}, {"member": "Si2H6", "note": "The precursor's carbon has no sink in the model's main runs, so any that stays shuts the face, and limits the growth by assumption. A lack of deposition by the precursor alone, or a window's upper end, is therefore no sign that it's stable. In the other limit, if its carbon can also become graphite with no barrier, which may be too easy, the precursor alone first goes on depositing at 50 °C in rev-vdW-DF2. Only bare C atoms and chains become graphite, so any other fragments can jam the face, and delay that by over 100 K. Growth counts as self-limited at 175 °C in optB88-vdW, though it's unlimited at a lower temperature. Only thresholds tell the two apart, so it may still rise in step with the dose. ", "rev-vdW-DF2": 0.0, "r²SCAN+rVV10": 0.0, "optB88-vdW": 0.0, "RPBE": 0.0}, {"member": "SiH(CH3)3", "note": "With shared crowding, 25 K. The precursor's carbon has no sink in the model's main runs, so any that stays shuts the face, and limits the growth by assumption. A lack of deposition by the precursor alone, or a window's upper end, is therefore no sign that it's stable. In the other limit, if its carbon can also become graphite with no barrier, which may be too easy, the precursor alone first goes on depositing at 50 °C in rev-vdW-DF2. Only bare C atoms and chains become graphite, so any other fragments can jam the face, and delay that by over 100 K. Growth counts as self-limited at 200 to 225 °C in rev-vdW-DF2; 200 to 225 °C in r²SCAN+rVV10; 250 to 275 and 325 °C in optB88-vdW, though it's unlimited at a lower temperature. Only thresholds tell the two apart, so it may still rise in step with the dose. ", "rev-vdW-DF2": 0.0, "optB88-vdW": 50.0, "RPBE": 0.0}, {"member": "SiH4", "note": "The precursor's carbon has no sink in the model's main runs, so any that stays shuts the face, and limits the growth by assumption. A lack of deposition by the precursor alone, or a window's upper end, is therefore no sign that it's stable. In the other limit, if its carbon can also become graphite with no barrier, which may be too easy, the precursor alone first goes on depositing at 50 °C in rev-vdW-DF2. Only bare C atoms and chains become graphite, so any other fragments can jam the face, and delay that by over 100 K. Growth counts as self-limited at 175 °C in optB88-vdW, though it's unlimited at a lower temperature. Only thresholds tell the two apart, so it may still rise in step with the dose. ", "rev-vdW-DF2": 0.0, "r²SCAN+rVV10": 0.0, "optB88-vdW": 0.0, "RPBE": 0.0}, {"member": "Zn(C2H5)2", "note": "The precursor's carbon has no sink in the model's main runs, so any that stays shuts the face, and limits the growth by assumption. A lack of deposition by the precursor alone, or a window's upper end, is therefore no sign that it's stable. In the other limit, if its carbon can also become graphite with no barrier, which may be too easy, the precursor alone first goes on depositing at 50 °C in rev-vdW-DF2. Only bare C atoms and chains become graphite, so any other fragments can jam the face, and delay that by over 100 K. Zn leaves as fast as its vapour pressure in the model allows at 100 °C in rev-vdW-DF2; 200 to 650 °C in r²SCAN+rVV10. That rate is an upper bound, and the pressure can be several powers of ten off, so any etching, onset or end of growth there is unsure. At 400 °C in rev-vdW-DF2 growth counts as unlimited only because it's over 30 atoms a nm². It may be saturated, since one layer of Zn can reduce about 45 of a monohalide. Growth counts as self-limited at 450 to 625 °C in rev-vdW-DF2; 500 to 600 °C in optB88-vdW, though it's unlimited at a lower temperature. Only thresholds tell the two apart, so it may still rise in step with the dose.", "rev-vdW-DF2": 0.0, "r²SCAN+rVV10": 0.0, "optB88-vdW": 0.0, "RPBE": 0.0}, {"member": "chd", "note": "The precursor's carbon has no sink in the model's main runs, so any that stays shuts the face, and limits the growth by assumption. A lack of deposition by the precursor alone, or a window's upper end, is therefore no sign that it's stable. In the other limit, if its carbon can also become graphite with no barrier, which may be too easy, the precursor alone first goes on depositing at 50 °C in rev-vdW-DF2. Only bare C atoms and chains become graphite, so any other fragments can jam the face, and delay that by over 100 K. Growth counts as self-limited at 425 to 625 °C in rev-vdW-DF2; 450 to 650 °C in r²SCAN+rVV10; 500 to 625 °C in optB88-vdW, though it's unlimited at a lower temperature. Only thresholds tell the two apart, so it may still rise in step with the dose. At 325 °C in r²SCAN+rVV10 the cycles don't settle, but swing, and their mean is given. Such swings need the model's uniform layer, and may not be real.", "rev-vdW-DF2": 0.0, "r²SCAN+rVV10": 0.0, "optB88-vdW": 0.0, "RPBE": 0.0}]}]}